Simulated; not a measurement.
{"series": "Single impacts of C at 25 eV on bare Si(100), with buckled dimers (p(2×2)), along the normal", "what_changes": "the aim", "about": "These values are gathered from the members' own records, and the series may have further members that aren't given here. A pair of members is compared in the methods that have both. The methods disagree on it if two put it in opposite orders, each by more than any stated margin, and it's otherwise too close to tell if one is within that margin. Signs are counted likewise. A percentage is null where the mean size is within the margin. Agreement between methods doesn't show that they're right.", "quantities": [{"quantity": "the share of its energy that the projectile takes away, in %", "methods_and_checks": ["Each value is from one trajectory of a neutral atom into a slab at rest, by Born–Oppenheimer dynamics in VASP in the functional that is named. It hasn't been checked against measurements. The periodic cells are small, which can change what leaves and the damage. Such cells were tested against much larger ones with Ar, on a learned potential. Where either cell lost an atom off its top, both lost as many in about 70%. The counts of broken bonds differed by 28% of their mean. Bonds are judged by distance."], "members": [{"member": "a point 0.1 Å from the highest Si atom", "note": "In r²SCAN: The C is reflected, and keeps 3.98 eV (15.9% of its energy). Nothing else leaves within 524 fs. Once relaxed, atoms of the slab that have moved by over 1 Å: 1 Si (it began level with the host's top). The furthest move is 4.56 Å. Bonds between its remaining atoms that are broken: 2 Si–Si. New ones: 8 Si–Si (2.36 to 2.76 Å). Its own record lists a doubt.", "r²SCAN": 15.9}, {"member": "point 1 of an evenly scattered sequence", "note": "In r²SCAN: The C stays, and once relaxed lies 2.1 Å beneath the host's top, bonded to 4 Si (1.86 to 1.95 Å). Nothing leaves within 294 fs. Once relaxed, atoms of the slab that have moved by over 1 Å: 7 Si (the deepest began 5.6 Å beneath the host's top), of which 1 took a like atom's place. The furthest move is 2.87 Å. Bonds between its remaining atoms that are broken: 11 Si–Si. New ones: 12 Si–Si (2.29 to 2.59 Å). Its own record lists a doubt.", "r²SCAN": 0.0}]}, {"quantity": "the projectile's greatest depth beneath the host's highest atom, in Å", "methods_and_checks": ["Each value is from one trajectory of a neutral atom into a slab at rest, by Born–Oppenheimer dynamics in VASP in the functional that is named. It hasn't been checked against measurements."], "members": [{"member": "a point 0.1 Å from the highest Si atom", "note": "Its own record lists a doubt.", "r²SCAN": -0.99}, {"member": "point 1 of an evenly scattered sequence", "note": "Its own record lists a doubt.", "r²SCAN": 3.71}]}, {"quantity": "the greatest kinetic energy of any of the slab's atoms, in eV", "methods_and_checks": ["Each value is from one trajectory of a neutral atom into a slab at rest, by Born–Oppenheimer dynamics in VASP in the functional that is named. It hasn't been checked against measurements."], "members": [{"member": "a point 0.1 Å from the highest Si atom", "note": "Its own record lists a doubt.", "r²SCAN": 21.44}, {"member": "point 1 of an evenly scattered sequence", "note": "Its own record lists a doubt.", "r²SCAN": 9.96}]}, {"quantity": "the potential energy at the step with the greatest force on the projectile, in eV", "methods_and_checks": ["Single points in VASP on structures from one r²SCAN trajectory for each member, counted from the slab at rest and the projectile far away. All the methods share those structures, and what an impact leaves is partly chance, so their agreement doesn't make a jump between members a trend. No such energy has been checked against a measurement."], "members": [{"member": "a point 0.1 Å from the highest Si atom", "note": "Its own record lists a doubt.", "r²SCAN": 17.11, "r²SCAN+rVV10": 17.06, "PBEsol": 16.62, "RPBE": 17.54}, {"member": "point 1 of an evenly scattered sequence", "note": "Its own record lists a doubt.", "r²SCAN": 7.58, "r²SCAN+rVV10": 7.49, "PBEsol": 6.61, "RPBE": 7.8}], "agreement": {"margin": 0.2, "all methods": {"on_each_member's_sign": {"agree": 2, "disagree": 0}, "on_each_pair's_order": {"agree": 1, "disagree": 0}}, "r²SCAN+rVV10 against r²SCAN": {"on_each_member's_sign": {"agree": 2, "disagree": 0}, "on_each_pair's_order": {"agree": 1, "disagree": 0}, "mean_difference": -0.07, "mean_absolute_difference_as_percent_of_the_mean_size": 0.6, "mean_absolute_difference_in_changes_between_members_as_percent_of_their_mean_size": 0.4}, "PBEsol against r²SCAN": {"on_each_member's_sign": {"agree": 2, "disagree": 0}, "on_each_pair's_order": {"agree": 1, "disagree": 0}, "mean_difference": -0.73, "mean_absolute_difference_as_percent_of_the_mean_size": 5.9, "mean_absolute_difference_in_changes_between_members_as_percent_of_their_mean_size": 5.0}, "RPBE against r²SCAN": {"on_each_member's_sign": {"agree": 2, "disagree": 0}, "on_each_pair's_order": {"agree": 1, "disagree": 0}, "mean_difference": 0.325, "mean_absolute_difference_as_percent_of_the_mean_size": 2.6, "mean_absolute_difference_in_changes_between_members_as_percent_of_their_mean_size": 2.2}}}, {"quantity": "the lasting energy of the relaxed slab and of all that left it, in eV"}]}